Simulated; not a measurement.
{"what": "One Ar atom of 75 eV hits Si(100)-(2×1), with one Br on each dimer atom, along the normal, as an ion from a plasma would", "aimed_at": "a point 0.1 Å from the highest atom, which is Br", "series": "Other records change one of the energy, the projectile, the angle, the aim and the surface.", "method": "Born–Oppenheimer dynamics on r²SCAN forces from plane-wave PAW DFT in VASP, at a cutoff of 400 eV, with the PAW files Si_GW, H_GW, Br_GW and Ar_GW, the Γ point, Gaussian smearing of 0.08 eV and no dipole correction. Our script moved the atoms by velocity Verlet, with a varying time step. The slab was relaxed in r²SCAN, to forces of 0.04 eV/Å, and starts at rest, with no thermal or zero-point motion. The Ar arrives as a neutral atom with 75 eV far from the surface, and stands for an ion that has been neutralised on its way in. The atoms at the slab's back are on weak springs, with friction and a mass of at least 16 daltons, so that they take up the shock as a deep solid would. Atoms over 6.1 Å to the side of the first contact have a weaker friction, which takes up what would have spread sideways, unless the projectile has touched them or they're off their sites. Spin-polarised states are tried as atoms come loose. They're also tried every 70 steps while a bond is broken. If a trial's state is lower, and the atom or group that gains the moment is loose, that gets the difference back as motion, having been pulled back by too high a state. Otherwise the difference is lost. Whatever comes clear of the slab is taken out of the cell, and its energy is corrected for the rest of its way by calculating it and the slab apart. The run ends 60 fs after the last atom had 1 eV or was on its way out, or at a limit of time or steps. It goes on for up to 510 fs after the hardest collision while a halogen, or a projectile heavier than He, is driven in and most of the energy is potential, since it may then rebound. If a bond has changed, an atom other than H is over 2 Å from its place, or the slab has gained or lost an atom, it's then relaxed with its back held, which is a sudden quench.", "surface": "The slab was cut from the bulk crystal, with 7 atomic layers and an H-capped back. The lowest 2 layers and their H are held. For this impact it was repeated sideways, to 2 times the area and thickened by 2.7 Å of its crystal. The cell is Si₁₄₄Br₁₆H₃₂, over 236 Å², and 13.7 Å thick. Here only 64 atoms count as its back, and the rest are free.", "known_errors": "This is one trajectory, and no yield or mean. The first collision changes smoothly with the aim and the energy, but what leaves and what damage stays can change wholly with a shift of a few tenths of an Å, as a real surface's vibrations would bring. The surface is undamaged, where one under a plasma is soon disordered. The electrons stay in their ground state, so an ion's neutralisation energy and any heating of the electrons are left out. The usual cells' sizes and frictions were tested with the learned potential NEP89 and a ZBL repulsion, on 780 impacts of Ar at 25 to 75 eV on 13 surfaces, against cells of about 800 to 1,500 atoms, which for the amorphous ones were wider but no deeper. The projectile's fate was the same in 97%, and the energy that it kept differed by a mean 0.4% of the impact's. Where either cell lost an atom off its top, both lost as many in about 70%. The counts of broken bonds differed by 28% of their mean. This sort of impact hasn't been checked against measurements.", "depths": "Depths count down from the host's top, which is the highest atom of its own elements in the slab at rest, outside any loose molecule, and are negative above that. Bonds are judged by distance.", "first_atoms_near_the_line_of_flight_in_r²SCAN": [{"atom": "Br", "depth_Å": -2.1, "off_the_line_by_Å": 0.1, "bonded_to": "1 Si", "its_shortest_bond_Å": 2.22, "Bader_charge_e": -0.65}, {"atom": "Si", "depth_Å": 0.01, "off_the_line_by_Å": 0.7, "bonded_to": "3 Si and 1 Br", "its_shortest_bond_Å": 2.22, "Bader_charge_e": 0.57}, {"atom": "Si", "depth_Å": 1.21, "off_the_line_by_Å": 1.83, "bonded_to": "4 Si", "its_shortest_bond_Å": 2.35}, {"atom": "Si", "depth_Å": 3.84, "off_the_line_by_Å": 1.94, "bonded_to": "4 Si", "its_shortest_bond_Å": 2.37}], "outcome_in_r²SCAN": "The Ar is reflected, and keeps 11.52 eV (15.4% of its energy). Nothing else leaves within 551 fs. Once relaxed, atoms of the slab that have moved by over 1 Å: 11 Si and 2 Br (the deepest began 8.0 Å beneath the host's top), of which 2 took a like atom's place. The furthest move is 8.40 Å. Bonds between its remaining atoms that are broken: 19 Si–Si and 1 Si–Br. New ones: 21 Si–Si and 3 Si–Br (2.27 to 2.77 Å).", "the_trajectory_in_r²SCAN": {"fs": 551, "steps": 235, "the_projectile's_greatest_depth_Å": -3.17, "its_closest_approaches_Å": {"Br": 1.24, "Si": 3.29}, "falls_to_a_lower_electronic_state": ["0.18 eV at 77 fs"], "what_came_clear": [{"what": "Ar", "through": "the top", "clear_after_fs": 48, "kinetic_energy_far_away_eV": 11.52, "degrees_from_the_normal": 19, "turned_by_degrees": 161, "cost_of_the_rest_of_its_way_when_taken_out_eV": 0.02}], "greatest_kinetic_energy_of_one_of_the_slab's_atoms_eV": {"Si": {"in_the_trajectory": 25.37, "from_a_head-on_collision_of_two_free_atoms": 72.72}, "Br": {"in_the_trajectory": 54.19, "from_a_head-on_collision_of_two_free_atoms": 66.66}}, "where_the_energy_is_at_the_end_eV": {"the_motion_of_all_that_left": 11.52, "the_motion_of_all_that_stayed": 12.29, "potential_energy": 28.03, "taken_up_by_friction": 23.38, "lost_in_changes_of_electronic_state": 0.18, "lost_by_the_total's_error": -0.39}, "some_steps": {"columns": ["fs", "the projectile's depth, Å", "its kinetic energy, eV", "its nearest atom, Å", "the slab's kinetic energy, eV", "the potential energy, eV"], "rows": [[0.7, -5.97, 75.01, "Br 3.88", 0.0, -0.01], [4.1, -5.32, 74.98, "Br 3.23", 0.0, 0.03], [7.5, -4.67, 74.33, "Br 2.58", 0.0, 0.7], [11.0, -4.02, 69.25, "Br 1.94", 0.05, 5.7], [14.8, -3.39, 36.84, "Br 1.34", 2.92, 35.18], [16.6, -3.21, 7.77, "Br 1.24", 15.75, 52.18], [25.0, -3.53, 10.97, "Br 2.46", 54.38, 10.21], [33.2, -4.1, 11.54, "Br 3.83", 58.16, 5.83], [42.1, -4.73, 11.54, "Br 4.12", 55.08, 8.91], [83.1, null, null, null, 33.79, 29.93], [544.6, null, null, null, 13.05, 27.51]]}}, "the_hardest_collision": {"about": "The step with the greatest force on the projectile, before anything had left. Its potential energy counts from the slab at rest and the projectile far away, and is a single point in each method on r²SCAN's structures. ", "fs": 16.6, "depth_Å": -3.21, "nearest_atom": "Br", "distance_Å": 1.24, "r²SCAN_force_eV_per_Å": 196.1, "the_projectile's_kinetic_energy_eV": 7.77, "potential_energy_eV": {"r²SCAN": 52.17, "r²SCAN+rVV10": 52.04, "PBEsol": 50.78, "RPBE": 52.28}, "the_methods'_spread": "1.50 eV, which is 2% of the impact's energy", "potential_energy_in_tests_eV": {"r²SCAN with more k-points": 52.23}}, "afterwards": {"about": "The slab was relaxed in r²SCAN to forces of 0.06 eV/Å, which can leave a few tenths of an eV of strain. The lasting energy is that of this slab, and of each atom or group that was taken out, relaxed and at rest, over the untouched slab's and the free projectile's. The other methods' are single points on r²SCAN's structures. One k-point couples the damage to its periodic images, so each method's value includes +1.27 eV, by which a shifted 2×2 mesh changes r²SCAN's on the same structures.", "lasting_energy_eV (negative is downhill)": {"r²SCAN": 16.77, "r²SCAN+rVV10": 16.55, "PBEsol": 13.83, "RPBE": 15.34}, "methods_on_its_sign": "they agree", "starting_places_with_no_like_atom_within_1_Å": "9 Si and 2 Br", "the_furthest_moves_of_over_1_Å": ["Br from -0.09 -0.04 2.10 to -2.68 2.77 -5.38", "Si from 0.42 -0.55 -0.01 to 2.66 -2.23 -3.56", "Si from -1.44 1.31 -3.84 to 0.35 -0.62 -0.39", "Si from -2.77 2.64 -5.29 to 0.41 2.73 -2.36", "Si from 1.28 -1.41 -4.02 to 1.89 -0.66 -7.26", "Si from -0.08 2.67 -2.45 to 0.72 0.48 -2.49", "Si from 2.13 -2.26 0.00 to 3.36 -3.29 0.73", "Si from 1.35 1.24 -1.21 to 2.53 0.11 -0.62", "Si from 2.65 -0.06 -7.99 to 3.69 0.88 -7.16", "Si from -0.08 -2.77 -2.69 to 1.07 -2.38 -1.78"]}, "starting_structure": {"about": "36 atoms at and beneath the first contact, relaxed in r²SCAN. All places are in Cartesian Å, with x and y from the aim, and z from the host's top. The line of flight crosses x = y = 0 at z = 2.09.", "cell": [[10.872, 10.872, 0.0], [-10.872, 10.872, 0.0], [0.0, 0.0, 27.7]], "r²SCAN_gap_on_these_k-points_eV": 1.2, "atoms": ["Br -0.09 -0.04 2.10", "Br 2.63 2.67 2.10", "Br 2.65 -2.77 2.10", "Br -2.79 2.66 2.10", "Br -2.80 -2.76 2.10", "Br 5.37 -0.06 2.10", "Br -0.07 5.38 2.10", "Br -0.07 -5.49 2.10", "Br -5.51 -0.06 2.10", "Si 0.42 -0.55 -0.01", "Si 2.13 -2.26 0.00", "Si 3.14 2.17 -0.01", "Si -2.29 -3.27 -0.01", "Si -3.30 3.18 0.00", "Si 4.85 0.46 0.00", "Si -0.58 -4.98 0.00", "Si -0.58 5.89 0.00", "Si 3.93 -1.34 -1.20", "Si 1.21 -4.06 -1.20", "Si -1.51 4.10 -1.20", "Si -4.22 1.38 -1.20", "Si 1.35 1.24 -1.21", "Si -1.37 -1.47 -1.21", "Si 4.06 3.96 -1.21", "Si -4.09 -4.19 -1.21", "Si -0.08 2.67 -2.45", "Si -2.80 -0.04 -2.45", "Si 2.64 -0.05 -2.69", "Si -0.08 -2.77 -2.69", "Si -1.44 1.31 -3.84", "Si 1.28 4.03 -3.84", "Si -4.16 -1.41 -3.84", "Si 4.00 1.31 -4.02", "Si -1.44 -4.13 -4.02", "Si 1.28 -1.41 -4.02", "Si -0.10 -0.02 -5.29"]}, "run_times": ["r²SCAN relaxation in VASP (192 atoms): 1,240 s on 32 vCPUs (AMD EPYC).", "single points of a free atom or molecule in VASP, in several spin states (r²SCAN) (1 atoms): 32 s on 16 vCPUs (AMD EPYC).", "a leg of a r²SCAN trajectory in VASP, 9 runs (193 atoms): 2,533 to 7,670 s each on 32 vCPUs (AMD EPYC, Intel Xeon).", "single points in VASP (r²SCAN, r²SCAN+rVV10, PBEsol, RPBE), 3 runs (192 to 193 atoms): 544 to 2,061 s each on 32 vCPUs (AMD EPYC, Intel Xeon).", "single points of a free atom or molecule in VASP, in several spin states (r²SCAN, r²SCAN+rVV10, PBEsol, RPBE) (1 atoms): 54 s on 16 vCPUs (AMD EPYC).", "r²SCAN relaxation in VASP, after an impact (192 atoms): 15,952 s on 32 vCPUs (AMD EPYC).", "single point in VASP (r²SCAN), 3 runs (192 to 193 atoms): 621 to 2,455 s each on 32 vCPUs (AMD EPYC, Intel Xeon).", "r²SCAN single point in VASP, with Bader's charges by critic2 (192 atoms): 284 s on 32 vCPUs (AMD EPYC)."]}